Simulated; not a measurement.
{"material": "P4/mmm PdHg(110) on I-42d CuInSe₂(110)", "family": "metals on semiconductors and insulators", "design": {"substrate": "CuInSe2", "film": "PdHg", "fit": 1}, "method": "One abrupt interface between two stoichiometric slabs in vacuum, at 0 K, with the film strained to the substrate. Indices are on the axes of each space group's standard setting. Each crystal was relaxed beforehand in r²SCAN+rVV10 in VASP. The learned potential PET-MAD ranked its faces and endings, and with D3 chose the arrangement, and but for magnetic metals and some other magnets set the film's thinning and inner displacements and each slab's far face, which DFT holds as they are. r²SCAN+rVV10 in our DFT code (PAW, 480 eV, dipole correction) relaxed up to 6 Å on each side of the interface, and the same atoms of each slab alone, for up to three pairs of endings. The values are those of the pair with the highest work of separation less the cost of its two cuts, which is the potential's less what the bare slabs gain in DFT. Band edges are those of the unstrained bulk crystals in HSE06, plus any spin–orbit shift from r²SCAN in VASP, lined up by the atoms' potentials in each slab's middle, and followed to the interface along any field there.", "check_against_measurements": {"summary": "The barriers were compared with published measurements on 249 pairs, whatever face was measured and with a pair's two barriers related by its measured gap, and were 0.45 eV off for electrons and 0.53 for holes (root mean square), with the largest misses on wide gaps. Their differences between two substrates under one metal beat predicting none, though for electrons only narrowly without the gaps of over 5 eV, but those between two metals on one substrate didn't: they were 0.44 eV off against 0.38, though 70% of those measured at 0.2 eV or more had the right sign. The works were compared with those of 62 pairs, mostly from liquid drops on ceramics or glass and then raised by 28% (the median by which the solid metals' calculated surface energies exceed their liquids' measured surface tensions), and were 0.76 J/m² too high on average, most of all on nitrides, SiC and diamond, and their differences were worse than predicting none (1.04 against 0.54 J/m²). The dipole is unchecked. Where two metals' barriers were calculated to differ by 0.65 eV or more, the measured difference was typically a third of that, so a ranking of metals is the calculation's, and may not hold in real contacts. The 25 electron barriers that were calculated at 0.6 eV or less, with 1.5 eV or more for holes, were 0.5 eV too low on average. About a fifth of the library was added after this comparison: most of its magnets, ordered alloys and semimetals, every crystal of over 24 atoms, and those with Pr, Nd or a noble gas. Eleven electron barriers with those metals, seven of them Cr's, were then 0.77 eV off, or 0.43 without Cr on BN, which was 2.2 eV too low. Three more were stopped unfinished.", "properties": {"electron barrier": {"bar": "missed, with an error in a change of substrate of 0.63 eV, against a bar of 0.40 and 1.31 for predicting no change", "least_change_taken_as_resolved": "0.65 eV"}, "hole barrier": {"bar": "missed, with an error in a change of substrate of 0.80 eV, against a bar of 0.40 and 1.71 for predicting no change", "least_change_taken_as_resolved": "0.8 eV"}}, "failed": {"a barrier's change between two metals on one substrate": "an error of 0.44 eV, against a bar of 0.40 and 0.38 for predicting no change", "work of separation": "an error in a change of 1.04 J/m², against a bar of 0.45 and 0.54 for predicting no change"}}, "known_limit": "Against measurements of liquid metals on crystals with a gap, this method's works of separation did worse than predicting no change. They are those of ideal, clean faces, and can be many times the measured ones, above all on diamond, SiC and nitrides. Our DFT code often warns that a k-mesh, which is shifted off Γ, lacks the crystal's symmetry. For 107 bulk crystals with that warning, the HSE06 gaps were within 0.1 eV of VASP's. Its effect on the slabs is untested.", "warnings": ["Nothing tests how far the two crystals would react in time, or whether this interface could be grown. Other faces, endings or oxygen contents can give very different values."], "caution": "Some of these results are doubtful; see the notes after them.", "substrate": {"formula": "CuInSe2", "space_group": "I-42d", "lattice_lengths_A": [5.786, 5.786, 11.613], "face": "(110)", "cells_in_the_ending": 1, "outer_planes_before_relaxing": "CuInSe₂, CuInSe₂ at 2.2 Å", "on_the_relaxed_bare_face": "each element's outermost atom lies at a depth of 0.0 Å for Se, 0.8 Å for In and 0.9 Å for Cu", "hse06_gap_eV": 0.74, "r2scan_rvv10_gap_without_spin_orbit_coupling_eV": 0.03, "spin_orbit_coupling_included": true, "bare_ionisation_energy_eV": 5.54, "bare_electron_affinity_eV": 4.8}, "film": {"formula": "PdHg", "space_group": "P4/mmm", "lattice_lengths_A": [3.03, 3.03, 3.791], "face": "(110)", "cells_in_the_ending": 1, "outer_planes_before_relaxing": "PdHg, PdHg at 2.1 Å", "on_the_relaxed_bare_face": "each element's outermost atom lies at a depth of 0.0 Å for Hg and 0.4 Å for Pd", "note": "The lattice lengths are the unstrained crystal's, and the bare levels the strained film's.", "bare_work_function_eV": 4.58}, "fit": "6 cells of PdHg(110) on 2 of CuInSe₂(110), with [1-10] along [1-10], in 95.0 Å² and 160 atoms; the film is strained by +2.1% and −4.5% in the plane and +1.9% along its normal", "values": {"electron_barrier_eV": -0.03, "hole_barrier_eV": 0.77, "work_of_separation_J_per_m2": 0.89, "shortest_distance_across_A": 2.62, "interface_dipole_eV": -0.19}, "standard_errors": {"electron_barrier_eV": 0.2, "hole_barrier_eV": 0.2, "interface_dipole_eV": 0.2}, "definitions": {"electron_barrier_eV": "The substrate's conduction edge less the Fermi level.", "hole_barrier_eV": "The Fermi level less the substrate's valence edge.", "work_of_separation_J_per_m2": "The energy to part the interface into two relaxed slabs, with the film still strained.", "shortest_distance_across_A": "The shortest distance between an atom of the substrate and one of the film.", "interface_dipole_eV": "How far joining raises the film's levels against the substrate's, from where a common vacuum level puts them.", "standard_errors": "Rough allowances for tied endings, a field in a slab, charge in r²SCAN's bands or a semimetal's gap on the k-mesh. They aren't statistical, and leave out the method's own error."}, "search": ["the learned potential PET-MAD, with D3's dispersion, relaxed 32 placings, and has a work of separation of 0.90 J/m² for this one", "CuInSe₂ ends, before relaxing and in one cell of its face, in CuInSe₂, CuInSe₂ at 2.2 Å", "PdHg ends, before relaxing and in one cell of its face, in PdHg, PdHg at 2.1 Å", "PdHg's (110) is (100) on the fcc-like axes that are often used for it"], "other_endings": [], "bonding": "shortest distance across 2.62 Å (Pd–Se, the film's atom first); contacts within 1.17 times their covalent radii and 0.7 Å of both atoms' shortest: Pd–Se 4.2 per nm² at 2.62–2.84 Å, Hg–Cu 2.1 per nm² at 2.69–2.72 Å, Pd–In 2.1 per nm² at 2.69–2.72 Å, Hg–In 2.1 per nm² at 2.80–2.84 Å, Pd–Cu 1.1 per nm² at 2.83 Å, Hg–Se 1.1 per nm² at 2.89 Å", "structure": {"cell_A": [[4.713, 6.689, 0.0], [-9.493, 6.689, 0.0], [0.0, 0.0, 48.0]], "symbols": "Se Cu In Se Se Cu In Se Se Cu In Se Se Cu In Se Se Cu In Se Se Cu In Se Se Cu In Se Se Cu In Se Se Cu In Se Se Cu In Se Se Cu In Se Se Cu In Se Se Cu In Se Se Cu In Se Se Cu In Se Se Cu In Se Se Cu In Se Se Cu In Se Se Cu In Se Se Cu In Se Se Cu In Se Se Cu In Se Pd Hg Pd Hg Pd Hg Pd Hg Pd Hg Pd Hg Pd Hg Pd Hg Pd Hg Pd Hg Pd Hg Pd Hg Pd Hg Pd Hg Pd Hg Pd Hg Pd Hg Pd Hg Pd Hg Pd Hg Pd Hg Pd Hg Pd Hg Pd Hg Pd Hg Pd Hg Pd Hg Pd Hg Pd Hg Pd Hg Pd Hg Pd Hg Pd Hg Pd Hg Pd Hg Pd Hg", "substrate_atoms": 88, "positions_from_the_learned_potential_A": [[-4.78, 10.77, 7.1], [-6.83, 9.76, 7.82], [-1.91, 6.52, 7.8], [-6.94, 7.62, 6.93], [1.19, 4.34, 9.15], [-6.18, 6.82, 9.04], [-3.58, 9.95, 9.25], [-3.76, 7.38, 9.38], [-7.21, 7.45, 11.15], [4.7, 6.68, 11.25], [2.36, 3.38, 11.27], [-4.69, 10.96, 11.4], [-3.51, 7.63, 13.19], [-1.2, 3.34, 13.32], [-5.94, 6.69, 13.32], [1.1, 4.08, 13.44], [-4.84, 10.77, 15.24], [2.36, 3.34, 15.36], [0.0, 0.0, 15.36], [-7.06, 7.63, 15.49], [1.24, 4.28, 17.29], [-5.94, 6.69, 17.41], [-3.59, 10.03, 17.41], [-3.65, 7.42, 17.53], [-7.2, 7.42, 19.33], [0.0, 0.0, 19.45], [2.36, 3.34, 19.45], [-4.7, 10.97, 19.58], [-3.51, 7.63, 21.38], [-1.2, 3.34, 21.5], [-5.94, 6.69, 21.5], [1.1, 4.08, 21.62], [-4.85, 10.75, 23.41], [-7.13, 10.0, 23.53], [-4.78, 13.36, 23.55], [-7.05, 7.61, 23.68], [1.23, 4.31, 25.38], [-5.92, 6.66, 25.59], [-3.67, 10.03, 25.64], [-3.63, 7.42, 25.78], [-6.83, 7.58, 27.57], [-8.95, 6.62, 27.23], [1.62, 3.34, 27.78], [-4.86, 11.08, 27.67], [-2.39, 4.08, 7.1], [0.28, 9.76, 7.82], [-9.01, 6.52, 7.8], [0.16, 7.62, 6.93], [-5.91, 4.34, 9.15], [0.92, 6.82, 9.04], [-1.19, 3.27, 9.25], [3.34, 7.38, 9.38], [-0.11, 7.45, 11.15], [-2.4, 6.68, 11.25], [-4.74, 3.38, 11.27], [-2.3, 4.27, 11.4], [-1.12, 0.94, 13.19], [-3.59, 10.03, 13.32], [1.16, 6.69, 13.32], [-1.29, 10.77, 13.44], [-2.45, 4.08, 15.24], [-0.03, 10.03, 15.36], [-2.39, 6.69, 15.36], [0.05, 7.63, 15.49], [-5.86, 4.28, 17.29], [1.16, 6.69, 17.41], [-1.2, 3.34, 17.41], [3.46, 7.42, 17.53], [-0.1, 7.42, 19.33], [-2.39, 6.69, 19.45], [-0.03, 10.03, 19.45], [-2.31, 4.28, 19.58], [-1.12, 0.94, 21.38], [-3.59, 10.03, 21.5], [1.16, 6.69, 21.5], [-1.29, 10.77, 21.62], [-2.52, 4.13, 23.34], [-0.07, 10.03, 23.56], [-2.4, 6.74, 23.59], [0.07, 7.64, 23.67], [-5.95, 4.27, 25.42], [1.27, 6.69, 25.53], [-1.2, 3.38, 25.44], [3.54, 7.47, 25.75], [0.04, 7.34, 27.5], [-2.22, 6.62, 27.61], [-0.21, 9.94, 27.58], [-2.46, 4.23, 27.56], [-4.84, 9.1, 40.66], [-7.6, 8.54, 41.07], [-6.02, 7.43, 38.65], [-6.42, 10.22, 38.66], [-4.84, 9.1, 36.49], [-7.6, 8.54, 36.49], [-5.99, 7.41, 34.33], [-6.42, 10.22, 34.34], [-4.81, 9.07, 32.2], [-7.59, 8.49, 32.21], [-6.02, 7.44, 30.02], [-6.37, 10.21, 30.17], [-7.19, 5.76, 40.66], [-5.24, 11.89, 41.07], [-3.66, 10.77, 38.65], [-8.78, 6.87, 38.66], [-7.2, 5.76, 36.49], [-5.24, 11.89, 36.49], [-3.64, 10.76, 34.33], [-8.77, 6.87, 34.34], [-7.17, 5.72, 32.14], [-5.19, 11.91, 32.21], [-3.69, 10.78, 29.99], [-8.85, 6.93, 29.89], [1.49, 4.64, 40.66], [-1.27, 4.08, 41.07], [0.31, 2.97, 38.65], [-0.09, 5.76, 38.66], [1.49, 4.64, 36.49], [-1.27, 4.08, 36.49], [0.3, 2.98, 34.33], [-0.11, 5.77, 34.33], [1.47, 4.67, 32.26], [-1.31, 4.11, 32.14], [0.37, 3.01, 30.12], [-0.04, 5.72, 29.88], [-0.86, 1.3, 40.66], [1.09, 7.43, 41.07], [2.67, 6.31, 38.65], [-2.45, 2.41, 38.66], [-0.87, 1.3, 36.49], [1.09, 7.43, 36.49], [2.66, 6.34, 34.33], [-2.46, 2.42, 34.31], [-0.86, 1.34, 32.17], [1.05, 7.47, 32.14], [2.67, 6.31, 30.19], [-2.33, 2.34, 29.83], [-1.67, 6.87, 40.66], [-4.43, 6.31, 41.07], [-2.85, 5.2, 38.65], [-3.26, 7.99, 38.66], [-1.67, 6.87, 36.49], [-4.44, 6.31, 36.49], [-2.87, 5.2, 34.3], [-3.24, 7.98, 34.31], [-1.67, 6.89, 32.13], [-4.42, 6.32, 32.08], [-2.84, 5.29, 30.01], [-3.31, 8.04, 29.61], [-4.03, 3.53, 40.66], [-2.08, 9.66, 41.07], [-0.5, 8.54, 38.65], [-5.61, 4.64, 38.66], [-4.03, 3.53, 36.49], [-2.08, 9.66, 36.49], [-0.51, 8.56, 34.3], [-5.61, 4.63, 34.29], [-4.05, 3.54, 32.11], [-2.09, 9.64, 32.05], [-0.49, 8.58, 29.95], [-5.7, 4.74, 29.81]], "relaxed_positions_A": [[-4.78, 10.77, 7.1], [-6.83, 9.76, 7.82], [-1.91, 6.52, 7.8], [-6.94, 7.62, 6.93], [1.19, 4.34, 9.15], [-6.18, 6.82, 9.04], [-3.58, 9.95, 9.25], [-3.76, 7.38, 9.38], [-7.21, 7.45, 11.15], [4.7, 6.68, 11.25], [2.36, 3.38, 11.27], [-4.69, 10.96, 11.4], [-3.51, 7.63, 13.19], [-1.2, 3.34, 13.32], [-5.94, 6.69, 13.32], [1.1, 4.08, 13.44], [-4.84, 10.77, 15.24], [2.36, 3.34, 15.36], [0.0, 0.0, 15.36], [-7.06, 7.63, 15.49], [1.24, 4.28, 17.29], [-5.94, 6.69, 17.41], [-3.59, 10.03, 17.41], [-3.65, 7.42, 17.53], [-7.2, 7.42, 19.33], [0.0, 0.0, 19.45], [2.36, 3.34, 19.45], [-4.7, 10.97, 19.58], [-3.51, 7.63, 21.38], [-1.2, 3.34, 21.5], [-5.94, 6.69, 21.5], [1.1, 4.08, 21.62], [-4.85, 10.75, 23.41], [-7.12, 9.99, 23.52], [-4.78, 13.35, 23.54], [-7.05, 7.61, 23.68], [1.24, 4.3, 25.37], [-5.91, 6.65, 25.58], [-3.67, 10.04, 25.64], [-3.63, 7.42, 25.78], [-6.85, 7.52, 27.58], [-9.0, 6.64, 27.23], [1.66, 3.28, 27.76], [-4.88, 11.07, 27.68], [-2.39, 4.08, 7.1], [0.28, 9.76, 7.82], [-9.01, 6.52, 7.8], [0.16, 7.62, 6.93], [-5.91, 4.34, 9.15], [0.92, 6.82, 9.04], [-1.19, 3.27, 9.25], [3.34, 7.38, 9.38], [-0.11, 7.45, 11.15], [-2.4, 6.68, 11.25], [-4.74, 3.38, 11.27], [-2.3, 4.27, 11.4], [-1.12, 0.94, 13.19], [-3.59, 10.03, 13.32], [1.16, 6.69, 13.32], [-1.29, 10.77, 13.44], [-2.45, 4.08, 15.24], [-0.03, 10.03, 15.36], [-2.39, 6.69, 15.36], [0.05, 7.63, 15.49], [-5.86, 4.28, 17.29], [1.16, 6.69, 17.41], [-1.2, 3.34, 17.41], [3.46, 7.42, 17.53], [-0.1, 7.42, 19.33], [-2.39, 6.69, 19.45], [-0.03, 10.03, 19.45], [-2.31, 4.28, 19.58], [-1.12, 0.94, 21.38], [-3.59, 10.03, 21.5], [1.16, 6.69, 21.5], [-1.29, 10.77, 21.62], [-2.52, 4.13, 23.34], [-0.07, 10.03, 23.55], [-2.39, 6.74, 23.58], [0.06, 7.65, 23.67], [-5.94, 4.26, 25.43], [1.28, 6.69, 25.5], [-1.19, 3.41, 25.44], [3.53, 7.49, 25.73], [0.04, 7.31, 27.47], [-2.24, 6.62, 27.6], [-0.23, 9.92, 27.6], [-2.48, 4.23, 27.57], [-4.83, 9.1, 40.67], [-7.59, 8.54, 41.07], [-6.01, 7.42, 38.65], [-6.41, 10.21, 38.66], [-4.83, 9.1, 36.49], [-7.59, 8.54, 36.49], [-5.99, 7.4, 34.33], [-6.42, 10.21, 34.34], [-4.82, 9.08, 32.24], [-7.59, 8.49, 32.21], [-6.01, 7.43, 30.06], [-6.38, 10.2, 30.19], [-7.18, 5.75, 40.67], [-5.23, 11.88, 41.07], [-3.65, 10.77, 38.65], [-8.77, 6.87, 38.66], [-7.19, 5.75, 36.49], [-5.23, 11.88, 36.49], [-3.63, 10.75, 34.32], [-8.77, 6.86, 34.35], [-7.16, 5.71, 32.18], [-5.19, 11.9, 32.21], [-3.7, 10.79, 30.01], [-8.82, 6.91, 29.93], [1.5, 4.64, 40.67], [-1.26, 4.08, 41.07], [0.32, 2.97, 38.65], [-0.08, 5.75, 38.66], [1.5, 4.64, 36.49], [-1.26, 4.08, 36.49], [0.3, 2.97, 34.32], [-0.11, 5.77, 34.33], [1.47, 4.66, 32.28], [-1.3, 4.11, 32.12], [0.37, 3.01, 30.11], [-0.04, 5.72, 29.88], [-0.85, 1.29, 40.67], [1.1, 7.42, 41.07], [2.68, 6.31, 38.65], [-2.44, 2.41, 38.66], [-0.86, 1.29, 36.49], [1.09, 7.42, 36.49], [2.66, 6.33, 34.32], [-2.46, 2.42, 34.32], [-0.86, 1.33, 32.2], [1.05, 7.46, 32.13], [2.69, 6.32, 30.23], [-2.35, 2.35, 29.87], [-1.66, 6.87, 40.67], [-4.42, 6.31, 41.07], [-2.84, 5.2, 38.65], [-3.25, 7.98, 38.66], [-1.66, 6.87, 36.49], [-4.43, 6.31, 36.49], [-2.87, 5.2, 34.28], [-3.24, 7.97, 34.31], [-1.67, 6.88, 32.15], [-4.41, 6.32, 32.07], [-2.82, 5.29, 30.03], [-3.31, 8.04, 29.62], [-4.02, 3.52, 40.67], [-2.07, 9.65, 41.07], [-0.49, 8.54, 38.65], [-5.6, 4.64, 38.66], [-4.02, 3.52, 36.49], [-2.07, 9.65, 36.49], [-0.51, 8.56, 34.28], [-5.6, 4.63, 34.3], [-4.05, 3.54, 32.13], [-2.09, 9.63, 32.03], [-0.48, 8.58, 29.96], [-5.71, 4.74, 29.83]], "largest_force_eV_per_A": 0.021}, "notes_on_the_results": {"warnings": ["r²SCAN all but closes CuInSe₂'s gap, so its edges are less sure.", "The Fermi level has reached r²SCAN's own conduction band, whose carriers hold it back, so the barriers are less sure. The edges are read just behind the relaxed atoms.", "A negative barrier's size isn't reliable, since the edges were corrected after the charge had settled, and the k-mesh misses the band's extremum. It means that there is little or no barrier, and that the other is about the gap."]}, "run_times": ["structure search with the learned potential PET-MAD and D3 (160 atoms): 198 s on 16 vCPUs (Intel Xeon).", "r²SCAN+rVV10 potentials and edges of a bulk crystal in our DFT code (8 atoms): 10 s on 16 vCPUs (AMD EPYC).", "HSE06 band edges of a bulk crystal in our DFT code (8 atoms): 13 s on 16 vCPUs (AMD EPYC).", "r²SCAN+rVV10 relaxation of a slab in our DFT code, 3 runs (72 to 160 atoms): 74 to 476 s each on 16 vCPUs (AMD EPYC).", "r²SCAN+rVV10 single point of a slab in our DFT code (160 atoms): 460 s on 60 vCPUs (Intel Xeon).", "r²SCAN+rVV10 single point of a slab in our DFT code, 2 runs (72 to 88 atoms): 153 to 198 s each on 16 vCPUs (AMD EPYC, Intel Xeon)."]}